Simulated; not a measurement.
{"material": "P2₁/c HfO₂(10-1) on R-3m RbSmSe₂(10-11)", "family": "junctions of semiconductors and insulators", "design": {"substrate": "RbSmSe2", "film": "HfO2", "fit": 1}, "method": "One abrupt interface between two stoichiometric slabs in vacuum, at 0 K, with the film strained to the substrate. Each crystal was relaxed beforehand in r²SCAN+rVV10 in VASP. The learned potential PET-MAD ranked its faces and endings, and with D3 chose the arrangement, and but for a ferromagnet set the film's thinning and inner displacements and each slab's far face, which DFT holds as they are. r²SCAN+rVV10 in our DFT code (PAW, 480 eV, dipole correction) relaxed up to 6 Å on each side of the interface, and the same atoms of each slab alone, for up to three pairs of endings. The values are those of the pair with the highest work of separation less what its two cuts cost in the potential. Band edges are those of the unstrained bulk crystals in HSE06, plus any spin–orbit shift from r²SCAN in VASP, lined up by the atoms' potentials in each slab's middle, and followed to the interface along any field there.", "check_against_measurements": {"summary": "The valence offsets were compared with published measurements on 103 pairs, whatever face was measured, and the conduction offsets on 40, many of them derived from measured gaps. They were 0.91 and 0.93 eV off (root mean square). Half of the valence offsets were within 0.38 eV, but 19 missed by over 1 eV, and the worst by 3.9 eV. Sorted afterwards, those with a face that is said to be made neutral by a partly filled plane, or with a warning of a field, did no better than predicting no change, and those with a gap of over 6 eV were about 1.2 eV off. The work and the dipole are unchecked. About a fifth of the library was added after this comparison: most of its magnets, ordered alloys and semimetals, every crystal of over 24 atoms, and those with Pr, Nd or a noble gas.", "properties": {"valence offset": {"bar": "missed, with a mean error in a change of 0.92 eV, against a bar of 0.35 and 1.76 for predicting no change", "least_change_taken_as_resolved": "0.95 eV"}, "conduction offset": {"bar": "missed, with a mean error in a change of 0.70 eV, against a bar of 0.35 and 1.42 for predicting no change", "least_change_taken_as_resolved": "0.95 eV"}}}, "warnings": ["RbSmSe₂'s bare levels, and so the dipole, are those of its partly filled plane, and may be far from a real surface's.", "The 4f electrons of Sm are held in the core, as for a trivalent atom.", "Nothing tests whether the two crystals would react, or whether this interface could be grown. Other faces, endings or oxygen contents can give very different values."], "caution": "Some of these results are doubtful; see the notes after them.", "substrate": {"formula": "RbSmSe2", "space_group": "R-3m", "lattice_lengths_A": [4.289, 4.289, 23.726], "face": "(10-11)", "cells_in_the_ending": 2, "outer_planes_before_relaxing": "Rb, Se₂ at 0.9 Å, Sm₂ at 1.8 Å, Se₂ at 2.8 Å", "hse06_gap_eV": 2.51, "spin_orbit_coupling_included": true, "bare_ionisation_energy_eV": 4.6, "bare_electron_affinity_eV": 2.09}, "film": {"formula": "HfO2", "space_group": "P2_1/c", "lattice_lengths_A": [5.093, 5.17, 5.267], "face": "(10-1)", "cells_in_the_ending": 1, "outer_planes_before_relaxing": "O, HfO at 0.7 Å, HfO at 1.1 Å, O₂ at 1.9 Å", "hse06_gap_eV": 5.67, "spin_orbit_coupling_included": true, "bare_ionisation_energy_eV": 7.54, "bare_electron_affinity_eV": 1.87}, "fit": "2 cells of HfO₂(10-1) on 2 of RbSmSe₂(10-11), with [1-11] along [01-1-1], in 68.7 Å² and 160 atoms; the film is strained by +1.4% and −2.2% in the plane and +0.7% along its normal", "values": {"valence_offset_eV": -1.78, "conduction_offset_eV": 1.37, "work_of_separation_J_per_m2": 0.89, "shortest_distance_across_A": 2.3, "interface_dipole_eV": 1.15, "alignment": "straddling (type I), with the lower conduction edge in RbSmSe₂ and the higher valence edge in RbSmSe₂"}, "standard_errors": {}, "definitions": {"valence_offset_eV": "The film's valence edge less the substrate's.", "conduction_offset_eV": "The film's conduction edge less the substrate's.", "work_of_separation_J_per_m2": "The energy to part the interface into two relaxed slabs, with the film still strained.", "shortest_distance_across_A": "The shortest distance between an atom of the substrate and one of the film.", "interface_dipole_eV": "How far joining raises the film's levels against the substrate's, from where a common vacuum level puts them."}, "search": ["the learned potential PET-MAD, with D3's dispersion, relaxed 32 placings, and has a work of separation of 0.92 J/m² for this one", "RbSmSe₂(10-11) is made neutral by a partly filled outer plane, and ends, before relaxing and in 2 cells of its face, in Rb, Se₂ at 0.9 Å, Sm₂ at 1.8 Å, Se₂ at 2.8 Å", "HfO₂ ends, before relaxing and in one cell of its face, in O, HfO at 0.7 Å, HfO at 1.1 Å, O₂ at 1.9 Å", "the potential has no spin, and was given Y in place of Sm"], "other_endings": [], "bonding": "shortest distance across 2.30 Å (O–Sm, the film's atom first); contacts within 1.17 times their covalent radii and 0.7 Å of both atoms' shortest: O–Sm 1.5 per nm² at 2.30 Å, Hf–Se 2.9 per nm² at 2.71–2.83 Å, O–Rb 5.8 per nm² at 2.72–3.18 Å, Hf–Rb 1.5 per nm² at 3.38 Å", "structure": {"cell_A": [[-2.144, 8.005, 0.0], [-8.578, 0.0, 0.0], [0.0, 0.0, 51.84]], "symbols": "Rb Se Se Sm Sm Se Se Rb Rb Se Se Sm Sm Se Se Rb Rb Se Se Sm Sm Se Se Rb Rb Se Se Sm Sm Se Se Rb Rb Se Se Sm Sm Se Se Rb O Hf O O Hf O O Hf O O Hf O O Hf O O Hf O O Hf O O Hf O O Hf O O Hf O O Hf O O Hf O O Hf O O Hf O O Hf O O Hf O O Hf O O Hf O O Hf O O Hf O O Hf O O Hf O O Hf O O Hf O O Hf O O Hf O O Hf O O Hf O O Hf O O Hf O O Hf O O Hf O O Hf O O Hf O O Hf O O Hf O O Hf O O Hf O O Hf O O Hf O", "substrate_atoms": 40, "positions_from_the_learned_potential_A": [[-4.32, 5.47, 6.57], [-2.17, 7.81, 7.56], [-6.4, 7.86, 7.54], [-6.45, 1.18, 8.67], [-2.13, 1.24, 8.72], [-4.31, 3.11, 9.42], [-8.56, 3.05, 9.47], [-2.09, 5.62, 10.2], [-6.49, 5.64, 10.19], [-6.43, 0.22, 11.26], [-2.15, 0.21, 11.27], [-4.29, 1.99, 12.11], [-8.58, 1.99, 12.11], [-2.14, 3.76, 13.09], [-6.43, 3.76, 13.09], [-8.58, 6.28, 13.95], [-4.29, 6.28, 13.95], [-4.29, 0.8, 14.81], [-8.58, 0.8, 14.81], [-2.14, 2.57, 15.78], [-6.43, 2.57, 15.78], [-8.58, 4.33, 16.76], [-4.29, 4.33, 16.76], [-6.43, 6.86, 17.62], [-2.14, 6.86, 17.62], [-2.14, 1.38, 18.48], [-6.43, 1.38, 18.48], [-8.59, 3.08, 19.4], [-4.27, 3.09, 19.41], [-6.48, 4.83, 20.33], [-2.09, 4.81, 20.35], [-4.25, 7.32, 20.99], [-8.52, 7.25, 21.94], [-8.57, 1.84, 22.01], [-4.3, 1.9, 21.99], [-6.46, 3.62, 22.8], [-2.13, 3.66, 23.06], [-4.31, 5.32, 23.54], [-8.47, 4.8, 24.32], [-2.3, 0.48, 24.26], [-6.11, 3.02, 45.27], [-9.86, 6.2, 44.35], [-8.96, 4.2, 44.35], [-2.35, 2.33, 44.15], [-1.58, 0.33, 43.97], [-10.13, 7.96, 43.44], [-2.34, 5.22, 43.04], [-1.29, 3.41, 42.65], [-7.57, 3.08, 42.45], [-0.96, 1.39, 42.1], [-7.32, 1.04, 41.91], [-3.0, 3.34, 41.42], [-9.05, 4.66, 41.14], [-7.11, 4.09, 40.54], [-6.17, 2.11, 40.36], [-8.2, 0.32, 40.12], [-4.05, 2.31, 39.99], [-2.1, 1.7, 39.35], [-8.19, 3.04, 39.14], [-7.05, 1.39, 38.52], [-1.59, 5.0, 38.39], [-3.55, 3.34, 38.11], [-1.31, 2.95, 37.98], [-8.75, 1.3, 37.36], [-6.26, 2.64, 37.15], [-9.66, 6.0, 36.55], [-8.74, 4.02, 36.38], [-2.19, 2.25, 36.14], [-1.27, 0.26, 35.98], [-10.04, 7.62, 35.38], [-2.18, 4.96, 35.16], [-1.04, 3.31, 34.54], [-7.38, 2.92, 34.41], [-0.76, 1.26, 34.14], [-7.1, 0.87, 34.01], [-2.75, 3.22, 33.39], [-8.83, 4.56, 33.18], [-6.87, 3.92, 32.57], [-5.95, 1.94, 32.41], [-7.98, 0.17, 32.17], [-3.85, 2.18, 32.0], [-1.89, 1.54, 31.4], [-7.97, 2.88, 31.19], [-6.82, 1.23, 30.56], [-1.38, 4.84, 30.41], [-3.3, 3.19, 30.16], [-1.07, 2.77, 30.01], [-8.51, 1.16, 29.34], [-5.99, 2.57, 29.3], [-9.49, 5.83, 28.59], [-8.56, 3.88, 28.36], [-1.96, 2.13, 28.08], [-1.07, 0.12, 27.88], [-4.46, 3.37, 27.35], [-1.99, 4.85, 27.11], [-9.37, 3.16, 26.48], [-7.15, 2.77, 26.48], [-0.46, 1.17, 26.14], [-6.79, 0.8, 26.28], [-2.49, 3.23, 25.19], [-2.89, 7.02, 45.27], [-4.5, 2.2, 44.35], [-3.6, 0.2, 44.35], [-7.71, 6.33, 44.15], [-6.94, 4.33, 43.97], [-4.77, 3.96, 43.44], [-5.56, 1.22, 43.04], [-6.65, 7.42, 42.65], [-4.36, 7.08, 42.45], [-6.32, 5.4, 42.1], [-4.11, 5.05, 41.91], [-8.37, 7.34, 41.42], [-3.69, 0.66, 41.14], [-1.75, 0.09, 40.54], [-2.96, 6.11, 40.36], [-4.98, 4.32, 40.12], [-9.41, 6.32, 39.99], [-7.47, 5.7, 39.35], [-4.97, 7.05, 39.14], [-3.83, 5.39, 38.52], [-4.81, 1.0, 38.39], [-8.91, 7.34, 38.11], [-6.67, 6.96, 37.98], [-5.53, 5.3, 37.36], [-3.04, 6.64, 37.15], [-4.3, 2.0, 36.55], [-3.38, 0.01, 36.38], [-7.55, 6.25, 36.14], [-6.63, 4.26, 35.98], [-4.68, 3.62, 35.38], [-5.4, 0.96, 35.16], [-6.4, 7.31, 34.54], [-4.17, 6.92, 34.41], [-6.12, 5.26, 34.14], [-3.88, 4.88, 34.01], [-8.11, 7.22, 33.39], [-3.47, 0.56, 33.18], [-3.66, 7.92, 32.57], [-2.74, 5.94, 32.41], [-4.77, 4.17, 32.17], [-9.21, 6.18, 32.0], [-7.25, 5.54, 31.4], [-4.76, 6.89, 31.19], [-3.62, 5.25, 30.55], [-4.59, 0.83, 30.48], [-8.7, 7.18, 30.15], [-6.46, 6.8, 30.05], [-5.3, 5.19, 29.36], [-2.83, 6.49, 29.14], [-4.05, 1.88, 28.67], [-5.3, 7.92, 28.46], [-7.37, 6.09, 28.18], [-6.44, 4.07, 27.99], [-9.83, 7.41, 27.33], [-5.33, 0.71, 27.6], [-6.26, 7.07, 26.74], [-4.12, 6.88, 26.45], [-5.88, 5.14, 26.32], [-3.76, 4.78, 26.13], [-7.41, 7.88, 25.26]], "relaxed_positions_A": [[-4.32, 5.47, 6.57], [-2.17, 7.81, 7.56], [-6.4, 7.86, 7.54], [-6.45, 1.18, 8.67], [-2.13, 1.24, 8.72], [-4.31, 3.11, 9.42], [-8.56, 3.05, 9.47], [-2.09, 5.62, 10.2], [-6.49, 5.64, 10.19], [-6.43, 0.22, 11.26], [-2.15, 0.21, 11.27], [-4.29, 1.99, 12.11], [-8.58, 1.99, 12.11], [-2.14, 3.76, 13.09], [-6.43, 3.76, 13.09], [-8.58, 6.28, 13.95], [-4.29, 6.28, 13.95], [-4.29, 0.8, 14.81], [-8.58, 0.8, 14.81], [-2.14, 2.57, 15.78], [-6.43, 2.57, 15.78], [-8.58, 4.33, 16.76], [-4.29, 4.33, 16.76], [-6.43, 6.86, 17.62], [-2.14, 6.86, 17.62], [-2.14, 1.38, 18.48], [-6.43, 1.38, 18.48], [-8.58, 3.1, 19.42], [-4.28, 3.11, 19.43], [-6.48, 4.88, 20.42], [-2.09, 4.89, 20.37], [-4.27, 7.37, 21.02], [-8.51, 7.28, 21.99], [-8.57, 1.83, 22.11], [-4.31, 1.9, 22.08], [-6.46, 3.66, 22.95], [-2.13, 3.7, 23.07], [-4.29, 5.41, 23.62], [-8.54, 4.91, 24.48], [-2.3, 0.52, 24.34], [-6.12, 3.02, 45.31], [-9.87, 6.21, 44.39], [-8.97, 4.21, 44.4], [-2.36, 2.33, 44.19], [-1.59, 0.33, 44.01], [-10.14, 7.97, 43.49], [-2.35, 5.23, 43.08], [-1.3, 3.42, 42.69], [-7.58, 3.08, 42.49], [-0.97, 1.4, 42.15], [-7.33, 1.05, 41.96], [-3.01, 3.35, 41.47], [-9.06, 4.66, 41.18], [-7.12, 4.1, 40.58], [-6.18, 2.11, 40.4], [-8.2, 0.32, 40.16], [-4.06, 2.32, 40.03], [-2.11, 1.7, 39.39], [-8.2, 3.05, 39.18], [-7.06, 1.39, 38.56], [-1.6, 5.01, 38.43], [-3.56, 3.35, 38.16], [-1.32, 2.96, 38.03], [-8.76, 1.3, 37.4], [-6.26, 2.65, 37.19], [-9.67, 6.01, 36.59], [-8.75, 4.02, 36.43], [-2.2, 2.25, 36.19], [-1.28, 0.27, 36.02], [-10.05, 7.63, 35.42], [-2.19, 4.97, 35.21], [-1.05, 3.31, 34.59], [-7.39, 2.92, 34.46], [-0.77, 1.27, 34.18], [-7.11, 0.88, 34.05], [-2.75, 3.23, 33.43], [-8.84, 4.57, 33.22], [-6.88, 3.93, 32.61], [-5.96, 1.94, 32.45], [-7.99, 0.17, 32.21], [-3.86, 2.19, 32.05], [-1.9, 1.54, 31.44], [-7.98, 2.89, 31.23], [-6.83, 1.24, 30.59], [-1.39, 4.84, 30.47], [-3.31, 3.2, 30.21], [-1.07, 2.78, 30.06], [-8.5, 1.17, 29.38], [-5.99, 2.6, 29.36], [-9.48, 5.84, 28.64], [-8.56, 3.88, 28.41], [-1.97, 2.12, 28.15], [-1.07, 0.12, 27.95], [-4.47, 3.36, 27.4], [-2.02, 4.83, 27.24], [-9.39, 3.17, 26.54], [-7.13, 2.77, 26.5], [-0.46, 1.19, 26.22], [-6.78, 0.8, 26.33], [-2.5, 3.24, 25.29], [-2.9, 7.03, 45.31], [-4.51, 2.2, 44.39], [-3.61, 0.2, 44.4], [-7.72, 6.34, 44.19], [-6.95, 4.34, 44.01], [-4.78, 3.96, 43.49], [-5.57, 1.23, 43.08], [-6.66, 7.42, 42.69], [-4.37, 7.09, 42.49], [-6.33, 5.4, 42.15], [-4.12, 5.05, 41.96], [-8.38, 7.35, 41.47], [-3.7, 0.66, 41.18], [-1.76, 0.1, 40.58], [-2.97, 6.11, 40.4], [-4.99, 4.33, 40.16], [-9.42, 6.32, 40.03], [-7.47, 5.71, 39.39], [-4.98, 7.05, 39.18], [-3.84, 5.39, 38.56], [-4.82, 1.0, 38.43], [-8.92, 7.35, 38.16], [-6.68, 6.96, 38.03], [-5.54, 5.31, 37.4], [-3.05, 6.65, 37.19], [-4.31, 2.0, 36.59], [-3.39, 0.02, 36.43], [-7.56, 6.26, 36.19], [-6.64, 4.27, 36.02], [-4.69, 3.63, 35.42], [-5.41, 0.97, 35.21], [-6.41, 7.32, 34.59], [-4.18, 6.93, 34.46], [-6.13, 5.27, 34.18], [-3.89, 4.88, 34.05], [-8.12, 7.23, 33.43], [-3.48, 0.57, 33.22], [-3.66, 7.93, 32.61], [-2.74, 5.94, 32.45], [-4.78, 4.17, 32.21], [-9.22, 6.19, 32.05], [-7.26, 5.55, 31.44], [-4.76, 6.89, 31.23], [-3.63, 5.26, 30.58], [-4.6, 0.83, 30.53], [-8.7, 7.19, 30.2], [-6.46, 6.81, 30.09], [-5.3, 5.2, 29.39], [-2.82, 6.53, 29.22], [-4.05, 1.88, 28.72], [-5.3, 7.93, 28.51], [-7.37, 6.08, 28.23], [-6.45, 4.06, 28.02], [-9.84, 7.4, 27.37], [-5.36, 0.69, 27.69], [-6.25, 7.07, 26.79], [-4.12, 6.88, 26.52], [-5.86, 5.15, 26.37], [-3.76, 4.78, 26.2], [-7.4, 7.9, 25.33]], "largest_force_eV_per_A": 0.028}, "notes_on_the_results": {"known_limit": "An outer plane is only partly filled on HfO₂(10-1) (which keeps O of a plane of O₂). Such a face's bare levels may be far from a real surface's, and so may the line-up where the crystals hardly bond. The comparison with measurements didn't count these among its partly filled polar planes. Where our DFT code holds a lanthanide's 4f shell in the core, it uses pslibrary's PAW files with an added f projector. That projector was set by agreement with VASP, so a repeat in VASP isn't wholly independent.", "warnings": ["The interface has rearranged, moving an atom of Rb in RbSmSe₂ by 2.1 Å. The work includes that, and another search could end elsewhere."]}, "run_times": ["structure search with the learned potential PET-MAD and D3 (160 atoms): 352 s on 16 vCPUs (Intel Xeon).", "r²SCAN+rVV10 potentials and edges of a bulk crystal in our DFT code, 2 runs (4 to 12 atoms): 5 to 13 s each on 16 vCPUs (AMD EPYC).", "HSE06 band edges of a bulk crystal in our DFT code (4 atoms): 21 s on 16 vCPUs (AMD EPYC).", "HSE06 band edges of a bulk crystal in our DFT code (12 atoms): 9 s on 16 vCPUs (AMD EPYC).", "r²SCAN+rVV10 relaxation of a slab in our DFT code, 3 runs (40 to 160 atoms): 54 to 622 s each on 16 vCPUs (AMD EPYC, Intel Xeon).", "r²SCAN+rVV10 single point of a slab in our DFT code, 3 runs (40 to 160 atoms): 47 to 598 s each on 16 vCPUs (Intel Xeon)."]}